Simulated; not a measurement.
{"property": "how strain changes a point defect's energies", "host": "monoclinic ZrO2", "formula": "ZrO2", "defect": "N on a site of O paired with an interstitial H", "symbol": "N_O–H_i", "method": "Plane-wave PAW DFT, in a supercell of 144 sites with one k-point away from Γ, Gaussian smearing of 0.01 eV and no symmetry, at 0 K and without vibrations, dispersion or spin–orbit coupling. Each charge starts from its own lowest site, structure and spin, which a search of many sites, rebonded shapes and random moves had found in r²SCAN and HSE06, without strain and with an older build. HSE06 relaxed the atoms to 0.005 eV/Å without strain, and to 0.01 at each strain of the series. DD-r²SCAN and r²SCAN each moved the atoms again, without strain. Each method has its own lattice and elastic constants, and its cutoff's middle is 510 eV in HSE06, 570 eV in DD-r²SCAN and 570 eV in r²SCAN. DD-r²SCAN is a dielectric-dependent global hybrid on r²SCAN, whose 20.6% of exact exchange is the inverse of r²SCAN's optical permittivity. Each relaxed cell was searched for lower electronic states. A strained one starts from the unstrained structure and magnetic order, so another form may come lower under strain. Dipoles come from the stress less the perfect supercell's, averaged over the defect's own symmetry. Charged formation energies have Kumagai and Oba's correction, with r²SCAN's static permittivity and its slope in the strain. Their dipoles take the band edge's own slope, in place of the program's estimated offset.", "known_error": "Against measurements, and as a share of their mean size, HSE06 missed the volumes of 12 dopants in Si, Ge, GaAs and diamond by 20% on average, the pressure shifts of 16 levels in Si, Ge, GaAs and InP by 19%, and the traceless dipoles of 6 defects in Si and diamond by 26%, with every clear sign right. Most of those levels' shifts are largely the band's own. No other host was checked, and so no oxide or nitride.", "definitions": "Strain and stress are positive in tension. The conventional cell's a lies along x and its b in the plane of x and y, and tensors are listed as xx, yy, zz, yz, xz and xy. The elastic dipole is minus the formation energy's slope in the strain, with the atoms' chemical potentials fixed. The relaxation volume is that energy's slope in the pressure, where 1 Å³ is 6.24 meV/GPa. It's the crystal's change of volume at a fixed number of sites. An atom's listed neighbours are only its nearest, and may leave out bonds that are over about a tenth longer. A charged defect's values depend on where its electrons go, and have the Fermi level tied to the valence band's top unless they name the conduction band. Where a strain splits either edge, dipoles and slopes take its mean, while the series takes the highest valence state and the lowest conduction one. Under biaxial strain the crystal is a film on the named plane with a free face, and under uniaxial stress a bar along the named direction with free sides, both by linear elasticity. The values hold only for the printed form and its copies under the host's symmetry. Any form on an unlike site or along an unlike bond wasn't strained, though it can lie close in energy and have slopes of the other sign.", "notes": ["At the charge -2: In the search this pair lay above its separated parts at every Fermi level, so it isn't bound, and would last only while they can't move.", "By the search it can also take the charge +5 and +6, at which it wasn't strained.", "At a biaxial strain of -2% in HSE06, the charge -2 may have changed its form, as an atom moved 0.43 Å."], "host_crystal": {"space_group": "P2_1/c", "a_b_c_Å": {"HSE06": [5.15, 5.197, 5.323], "DD-r²SCAN": [5.135, 5.199, 5.305], "r²SCAN": [5.153, 5.225, 5.33]}, "β_in_HSE06_degrees": 99.6, "volume_per_atom_Å3": {"HSE06": 11.71, "DD-r²SCAN": 11.65, "r²SCAN": 11.8}, "bulk_modulus_GPa": {"HSE06": 203, "DD-r²SCAN": 185, "r²SCAN": 176}, "elastic_constants_in_HSE06_GPa": {"C11": 344, "C12": 177, "C13": 107, "C15": 45, "C22": 393, "C23": 170, "C25": -6, "C33": 293, "C35": 1, "C44": 87, "C46": -10, "C55": 92, "C66": 130}, "band_gap_eV": {"HSE06": 5.3, "DD-r²SCAN": 6.02, "r²SCAN": 4.15}, "gap_under_pressure_meV_per_GPa": {"HSE06": -3.6, "DD-r²SCAN": 1.9, "r²SCAN": 0.8}, "dipole_to_add_per_unit_charge_for_the_conduction_band_in_HSE06_eV": [0.1, 3.7, -3.5, 0.0, -2.1, 0.0]}, "states": [{"charge": 2, "net_spin_μB": 0, "structure_in_HSE06": {"point_group_within_0.1_Å": "1", "in_words": "One N lies between the sites, with 1 H at 1.02 Å, 1 O at 1.45 Å and 2 Zr at 2.17 to 2.30 Å. One H lies between the sites, with 1 N at 1.02 Å. A site of O, which in the perfect crystal has 3 neighbours at a mean 2.08 Å, is empty, with 3 Zr at 2.22 to 2.29 Å from its middle. The host's other largest moves are O by 0.51 Å.", "nearest_atoms_Å": ["N -0.15 0.24 -0.31", "H 0.41 -0.60 -0.37", "O -0.04 0.84 -1.62", "Zr 1.07 2.02 -0.05", "Zr -2.11 -0.80 0.29", "Zr 0.56 -0.39 2.68"]}, "Bader_charges_and_volumes_in_HSE06": "N -0.82 e and 11.1 Å³; H +0.38 e and 2.3 Å³; the perfect host's O -1.36 e and 12.7 Å³; the perfect host's Zr +2.73 e and 9.8 Å³", "elastic_dipole_eV": {"HSE06": [2.5, 6.2, 6.8, 1.5, 3.4, 1.0], "DD-r²SCAN": [2.1, 6.5, 5.1, 1.6, 3.6, 1.0], "r²SCAN": [2.5, 6.6, 5.2, 1.5, 3.3, 1.0]}, "relaxation_volume_Å3": {"HSE06": 3.5, "DD-r²SCAN": 2.4, "r²SCAN": 2.9}, "relaxation_volume_with_the_Fermi_level_at_the_conduction_band_Å3": {"HSE06": 2.3, "DD-r²SCAN": 3.0, "r²SCAN": 3.1}, "slopes_of_the_formation_energy": {"meV_per_%_of_biaxial_strain": {"(0 0 1)": {"HSE06": -8, "DD-r²SCAN": -21, "r²SCAN": -26}}, "meV_per_%_of_strain_under_uniaxial_stress": {"[1 0 0]": {"HSE06": 26, "DD-r²SCAN": 30, "r²SCAN": 24}}}}, {"charge": 0, "net_spin_μB": 0, "structure_in_HSE06": {"point_group_within_0.1_Å": "1", "in_words": "One N has 1 H at 1.02 Å and 3 Zr at 2.12 to 2.21 Å, and lies 0.20 Å from a site of O, which in the perfect crystal has 3 neighbours at a mean 2.08 Å. One H lies between the sites, with 1 N at 1.02 Å.", "nearest_atoms_Å": ["N -0.23 0.36 0.27", "H 0.23 -0.36 -0.27", "Zr 0.93 2.02 -0.34", "Zr -2.09 -0.64 0.10", "Zr 0.44 -0.20 2.30"]}, "Bader_charges_and_volumes_in_HSE06": "N -1.54 e and 12.7 Å³; H +0.34 e and 2.7 Å³", "elastic_dipole_eV": {"HSE06": [3.0, 5.7, -0.4, -1.1, 0.3, 1.8], "DD-r²SCAN": [2.6, 5.6, -1.2, -1.1, 0.5, 1.8], "r²SCAN": [2.5, 5.2, -1.1, -1.0, 0.4, 1.8]}, "relaxation_volume_Å3": {"HSE06": 1.3, "DD-r²SCAN": 0.3, "r²SCAN": 0.4}, "slopes_of_the_formation_energy": {"meV_per_%_of_biaxial_strain": {"(0 0 1)": {"HSE06": -90, "DD-r²SCAN": -93, "r²SCAN": -87}}, "meV_per_%_of_strain_under_uniaxial_stress": {"[1 0 0]": {"HSE06": -7, "DD-r²SCAN": 1, "r²SCAN": -1}}}}, {"charge": -2, "net_spin_μB": 0, "structure_in_HSE06": {"point_group_within_0.1_Å": "1", "in_words": "One N has 4 Zr at 2.10 to 2.19 Å, and lies on a site of O, which in the perfect crystal has 4 neighbours at a mean 2.21 Å. One H lies between the sites, with 2 Zr at 1.99 to 2.01 Å, 4 O at 2.15 to 2.24 Å and 1 Zr at 2.47 Å. The host's other largest moves are O by 0.32 Å.", "nearest_atoms_Å": ["N -0.33 0.81 -1.02", "H 0.36 -0.84 0.98", "Zr -0.12 -0.75 2.93", "Zr 0.34 -2.77 0.50", "Zr 0.29 2.26 0.38", "O -0.87 0.82 1.68", "Zr -1.84 -0.29 0.00", "O 1.73 -1.60 -0.49", "O -1.47 -1.87 1.46", "Zr 0.74 -0.70 -2.18", "Zr -1.44 1.82 -2.59", "O 1.01 -2.40 2.45"]}, "Bader_charges_and_volumes_in_HSE06": "N -1.74 e and 13.4 Å³; H -0.49 e and 5.7 Å³", "elastic_dipole_eV": {"HSE06": [12.8, 4.3, -0.7, -2.9, -3.0, 0.5], "DD-r²SCAN": [14.6, 3.7, 3.1, -3.1, -3.1, 0.1], "r²SCAN": [14.0, 3.4, 3.0, -2.9, -3.0, 0.2]}, "relaxation_volume_Å3": {"HSE06": 4.7, "DD-r²SCAN": 7.7, "r²SCAN": 7.8}, "relaxation_volume_with_the_Fermi_level_at_the_conduction_band_Å3": {"HSE06": 5.8, "DD-r²SCAN": 7.1, "r²SCAN": 7.5}, "slopes_of_the_formation_energy": {"meV_per_%_of_biaxial_strain": {"(0 0 1)": {"HSE06": -190, "DD-r²SCAN": -163, "r²SCAN": -155}}, "meV_per_%_of_strain_under_uniaxial_stress": {"[1 0 0]": {"HSE06": -127, "DD-r²SCAN": -146, "r²SCAN": -140}}}}], "levels": [{"transition": "(+2/0)", "above_the_valence_band_eV": {"HSE06": 1.76, "DD-r²SCAN": 2.03, "r²SCAN": 0.93}, "growth_of_its_distance_from_the_valence_band_meV_per_GPa": {"HSE06": -7, "DD-r²SCAN": -7, "r²SCAN": -8}, "growth_of_its_distance_from_the_conduction_band_meV_per_GPa": {"HSE06": 3, "DD-r²SCAN": 9, "r²SCAN": 8}}, {"transition": "(0/-2)", "notes": ["These charges' lowest forms are different centres, on unlike sites. So this level and its shifts hold only if the defect can move from one to the other."], "above_the_valence_band_eV": {"HSE06": 4.5, "DD-r²SCAN": 4.92, "r²SCAN": 3.71}, "growth_of_its_distance_from_the_valence_band_meV_per_GPa": {"HSE06": 10, "DD-r²SCAN": 23, "r²SCAN": 23}, "growth_of_its_distance_from_the_conduction_band_meV_per_GPa": {"HSE06": -14, "DD-r²SCAN": -21, "r²SCAN": -22}}], "agreement_of_the_methods": "Each of the defect's volumes and slopes has 3 methods. Of the 14 that aren't close to zero, they agree on every sign, and their range is a median 28% of the largest size. They agree on the order of the charges' volumes.", "series_in_HSE06": {"hydrostatic_pressure": {"volume_change_%": [-1.5, 0.0, 1.5], "pressure_GPa": [2.91, 0.0, -3.05], "band_gap_eV": [5.294, 5.296, 5.311], "charge_+2": {"change_in_formation_energy_meV": [57, 0, -78], "the_same_at_the_conduction_band_meV": [53, 0, -48], "mean_distance_from_N_to_its_1_nearest_H_Å": [1.016, 1.017, 1.017], "mean_distance_from_H_to_its_1_nearest_N_Å": [1.016, 1.017, 1.017]}, "charge_0": {"change_in_formation_energy_meV": [18, 0, -32], "mean_distance_from_N_to_its_1_nearest_H_Å": [1.02, 1.022, 1.024], "mean_distance_from_H_to_its_1_nearest_N_Å": [1.02, 1.022, 1.024]}, "charge_-2": {"change_in_formation_energy_meV": [118, 0, -73], "mean_distance_from_N_to_its_4_nearest_Zr_Å": [2.142, 2.15, 2.159], "mean_distance_from_H_to_its_2_nearest_Zr_Å": [1.985, 2.001, 2.014]}, "(+2/0)_above_the_valence_band_eV": [1.74, 1.76, 1.783], "(0/-2)_between_different_centres_above_the_valence_band_eV": [4.549, 4.498, 4.478]}, "biaxial_strain_on_(0 0 1)": {"strain_%": [-2.0, -1.0, 0.0, 1.0, 2.0], "stress_GPa": [-8.19, -4.09, 0.0, 3.97, 7.74], "volume_change_per_unit_strain": 1.05, "band_gap_eV": [5.553, 5.396, 5.296, 5.226, 5.17], "rise_of_the_valence_top_beyond_its_mean_slope_meV": [-42, -12, 0, -10, -36], "charge_+2": {"change_in_formation_energy_meV": [-58, -13, 0, -23, -76], "the_same_at_the_conduction_band_meV": [456, 186, 0, -163, -328], "mean_distance_from_N_to_its_1_nearest_H_Å": [1.014, 1.015, 1.017, 1.017, 1.018], "mean_distance_from_H_to_its_1_nearest_N_Å": [1.014, 1.015, 1.017, 1.017, 1.018]}, "charge_0": {"change_in_formation_energy_meV": [213, 97, 0, -85, -162], "mean_distance_from_N_to_its_1_nearest_H_Å": [1.025, 1.023, 1.022, 1.022, 1.022], "mean_distance_from_H_to_its_1_nearest_N_Å": [1.025, 1.023, 1.022, 1.022, 1.022]}, "charge_-2": {"change_in_formation_energy_meV": [438, 215, 0, -171, -311], "mean_distance_from_N_to_its_4_nearest_Zr_Å": [2.138, 2.145, 2.15, 2.156, 2.161], "mean_distance_from_H_to_its_2_nearest_Zr_Å": [2.194, 2.023, 2.001, 1.992, 1.987]}, "(+2/0)_above_the_valence_band_eV": [1.895, 1.815, 1.76, 1.729, 1.717], "(0/-2)_between_different_centres_above_the_valence_band_eV": [4.611, 4.557, 4.498, 4.455, 4.424]}, "uniaxial_stress_along_[1 0 0]": {"strain_%": [-1.0, 0.0, 1.0], "stress_GPa": [-2.3, 0.0, 2.43], "volume_change_per_unit_strain": 0.47, "band_gap_eV": [5.296, 5.296, 5.285], "charge_+2": {"change_in_formation_energy_meV": [-23, 0, 22], "the_same_at_the_conduction_band_meV": [-23, 0, 0], "mean_distance_from_N_to_its_1_nearest_H_Å": [1.017, 1.017, 1.016], "mean_distance_from_H_to_its_1_nearest_N_Å": [1.017, 1.017, 1.016]}, "charge_0": {"change_in_formation_energy_meV": [5, 0, -9], "mean_distance_from_N_to_its_1_nearest_H_Å": [1.022, 1.022, 1.023], "mean_distance_from_H_to_its_1_nearest_N_Å": [1.022, 1.022, 1.023]}, "charge_-2": {"change_in_formation_energy_meV": [131, 0, -123], "mean_distance_from_N_to_its_4_nearest_Zr_Å": [2.15, 2.15, 2.151], "mean_distance_from_H_to_its_2_nearest_Zr_Å": [1.997, 2.001, 2.002]}, "(+2/0)_above_the_valence_band_eV": [1.774, 1.76, 1.745], "(0/-2)_between_different_centres_above_the_valence_band_eV": [4.562, 4.498, 4.441]}}, "run_times": ["HSE06 relaxation and search for lower states of the perfect supercell, in the DFT code (144 atoms): 37 s on one H200.", "HSE06 relaxation and search for lower states, in the DFT code, 3 runs (145 atoms): 34 to 39 s each on one H200.", "HSE06 relaxations and searches for lower states under strain of the perfect supercell, in the DFT code, 2 runs (144 atoms): 54 to 107 s each on one H100.", "HSE06 relaxations and searches for lower states under strain of the perfect supercell, in the DFT code (144 atoms): 51 s on one H200.", "HSE06 relaxations and searches for lower states under strain, in the DFT code, 3 runs (145 atoms): 218 to 227 s each on one H200.", "DD-r²SCAN relaxation and search for lower states of the perfect supercell, in the DFT code (144 atoms): 49 s on one H200.", "DD-r²SCAN relaxation and search for lower states, in the DFT code, 3 runs (145 atoms): 49 to 60 s each on one H200.", "r²SCAN relaxation and search for lower states of the perfect supercell, in the DFT code (144 atoms): 147 s on 8 vCPUs (AMD EPYC).", "r²SCAN relaxation and search for lower states, in the DFT code, 3 runs (145 atoms): 206 to 322 s each on 8 vCPUs (AMD EPYC, Intel Xeon)."]}